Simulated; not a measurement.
{"series": "Adsorption of compounds of C on Ir(111), with a quarter layer of O in fcc hollows (2×2)", "what_changes": "the ligands", "about": "These values are gathered from the members' own records, and the series may have further members that aren't given here. A pair of members is compared in the methods that have both. The methods disagree on it if two put it in opposite orders, each by more than any stated margin, and it's otherwise too close to tell if one is within that margin. Signs are counted likewise. A percentage is null where the mean size is within the margin. Agreement between methods doesn't show that they're right.", "quantities": [{"quantity": "adsorption energy, in eV", "methods_and_checks": ["Plane-wave PAW DFT, with one adsorbate in a periodic slab's cell. A learned potential proposed the poses, r²SCAN+rVV10 relaxed the best, and the other functionals took its lowest structure, which they relaxed again on metals and left as it was elsewhere, so another form may be lower in them. Each value is for the lowest structure found in which the adsorbate stays whole, counted from the clean slab and the free adsorbate, and is negative for binding. A member that reacted in every start, or in effect in its lowest structure, is missing. Reactions weren't searched for and no barrier was calculated, so a member with no remark on a lower product may be only metastable too. Members can also differ in their cell, as each one's coverage shows, and unlike surfaces in their slab's thickness and in how fully they're ended."], "members": [{"member": "CH4", "note": "1.0 per nm²; H partly bonded to the surface's Ir at 2.20 Å; its class is unchecked against measurements", "r²SCAN+rVV10": -0.28, "rev-vdW-DF2": -0.21, "vdW-DF2": -0.18}, {"member": "CH3F", "note": "1.0 per nm²; F partly bonded to the surface's Ir at 2.43 Å; its class is unchecked against measurements", "r²SCAN+rVV10": -0.49, "rev-vdW-DF2": -0.34, "vdW-DF2": -0.33}, {"member": "CH2F2", "note": "1.0 per nm²; F partly bonded to the surface's Ir at 2.62 Å; its class is unchecked against measurements", "r²SCAN+rVV10": -0.4, "rev-vdW-DF2": -0.27, "vdW-DF2": -0.29}, {"member": "CHF3", "note": "1.0 per nm²; no bond to the surface; its class is unchecked against measurements", "r²SCAN+rVV10": -0.35, "rev-vdW-DF2": -0.23, "vdW-DF2": -0.26}, {"member": "CF4", "note": "1.0 per nm²; no bond to the surface; its class is unchecked against measurements", "r²SCAN+rVV10": -0.3, "rev-vdW-DF2": -0.19, "vdW-DF2": -0.21}], "agreement": {"margin": 0.05, "all methods": {"on_each_member's_sign": {"agree": 5, "disagree": 0}, "on_each_pair's_order": {"agree": 5, "disagree": 0, "too_close_to_tell": 5}}, "rev-vdW-DF2 against r²SCAN+rVV10": {"on_each_member's_sign": {"agree": 5, "disagree": 0}, "on_each_pair's_order": {"agree": 6, "disagree": 0, "too_close_to_tell": 4}, "mean_difference": 0.116, "mean_absolute_difference_as_percent_of_the_mean_size": 31.9, "mean_absolute_difference_in_changes_between_members_as_percent_of_their_mean_size": 34.6}, "vdW-DF2 against r²SCAN+rVV10": {"on_each_member's_sign": {"agree": 5, "disagree": 0}, "on_each_pair's_order": {"agree": 6, "disagree": 0, "too_close_to_tell": 4}, "mean_difference": 0.11, "mean_absolute_difference_as_percent_of_the_mean_size": 30.2, "mean_absolute_difference_in_changes_between_members_as_percent_of_their_mean_size": 30.8}}}]}